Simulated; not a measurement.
{"formula": "La2SnTe5", "space_group": "Pbam", "property": "orbital make-up of the electronic states", "method": {"name": "r²SCAN+rVV10, with Löwdin's projections of the states", "program": "our DFT code", "known_error": "In our tests on 61 crystals, our DFT code and VASP agreed within 0.05 eV on a centre and 1 point on a share nine times in ten, but another choice of orbitals often changes a share by 10 to 60% of itself, and typically moves a centre by 0.1 eV, or by 0.3 for an early metal's d and 0.7 for a metal's p."}, "notes": ["Our DFT code projects the states on free atoms' orbitals, made orthogonal by Löwdin's method, and our own script averages over energy, so counts and shares are approximate.", "A shell's centre is the mean energy of the middle 80% of its filled states, over all its element's atoms, and its marks are the means around their 10% and 90% points. Its count includes its share of the bonds, so a formally empty shell has one too.", "Energies are from the Fermi level, and states are counted down to −12 eV, or −17 for La 5d, Sn 5s, Sn 5p, Te 5s and Te 5p. A shell may have gaps between its marks, so its centre is a mean and needn't be a level. Weight in a distant band can pull a mark far out, and the centre too.", "Densities of states are of both spins, and are converged to about 5%, except beside narrow peaks and in dips. Those at the Fermi level are averaged over about 0.1 eV, so beside a steep edge they take in its tail.", "The rest of the states lies in shells that aren't named, such as most elements' outer s, or in no orbital, as between the atoms. Most metals' empty p shells aren't projected on, so their neighbours' counts and shares take in part of that weight.", "The d shell of La is wide enough to take in part of the neighbours' states, so its weight in the filled states and at the Fermi level can be too high.", "The f shell of La is empty in the free atom, so its count is mixed in from other states, and its weight in the filled states and at the Fermi level depends much on the projection.", "These states are calculated without spin–orbit coupling, which would split Sn 5p and Te 5p."], "values": {"filled_shells": {"La 5d": {"electrons_per_atom": 1.9, "centre_eV": null, "lower_mark_eV": null, "upper_mark_eV": -1.4}, "La 4f": {"electrons_per_atom": 0.2, "centre_eV": -1.79, "lower_mark_eV": -4.4, "upper_mark_eV": -0.5}, "Sn 5s": {"electrons_per_atom": 1.6, "centre_eV": -7.2, "lower_mark_eV": -11.8, "upper_mark_eV": -1.8}, "Sn 5p": {"electrons_per_atom": 2.2, "centre_eV": null, "lower_mark_eV": null, "upper_mark_eV": -1.4}, "Te 5s": {"electrons_per_atom": 1.7, "centre_eV": -11.22, "lower_mark_eV": -12.1, "upper_mark_eV": -8.8}, "Te 5p": {"electrons_per_atom": 4.4, "centre_eV": -2.74, "lower_mark_eV": -4.8, "upper_mark_eV": -0.9}}, "states_at_the_fermi_level_per_eV_per_atom": 0.33, "mean_states_per_eV_per_atom_in_ranges_from_the_fermi_level": {"−1.5 to 0 eV": 0.44, "−0.3 to 0 eV": 0.2, "0 to 0.3 eV": 0.38, "0 to 1.5 eV": 0.29}, "shares_at_the_fermi_level_percent": {"Te 5p": 69, "Sn 5s": 10, "La 5d": 8, "La 4f": 4, "Sn 5p": 3, "Te 5s": 1, "the rest": 4}, "states_at_the_fermi_level_per_eV_per_atom_of_its_element": {"La 5d": 0.11, "La 4f": 0.058, "Sn 5s": 0.25, "Sn 5p": 0.074, "Te 5s": 0.008, "Te 5p": 0.37}}, "structure": {"cell": {"a": 8.657, "b": 12.814, "c": 4.543}, "sites": [["La", "4g", 0.0763, 0.3277, 0], ["Sn", "2b", 0, 0, 0.5], ["Te", "2d", 0, 0.5, 0.5], ["Te", "4g", 0.2035, 0.0644, 0], ["Te", "4h", 0.146, 0.7909, 0.5]], "relaxed_in": "r²SCAN+rVV10", "starting_structure": "a guess, made by putting other elements into another crystal's structure, and relaxing or resizing it with learned potentials"}, "ground_state": {"method": "r²SCAN+rVV10", "program": "our DFT code", "energy_above_hull_meV_per_atom": 43, "magnetic_order": "none"}, "notes_on_the_results": {"notes": ["Part of La 5d lies far down, among the s bands, which pull its lower mark down to −9.8 eV, and can pull its centre too, which comes out at −3.40 eV, so neither is given as a value.", "Part of Sn 5p lies far down, among the s bands, which pull its lower mark down to −11.4 eV, and can pull its centre too, which comes out at −4.59 eV, so neither is given as a value.", "Within 1.5 eV of the Fermi level the density of states, per eV and atom and averaged over about 0.1 eV, is highest (0.73) at the upper end of that range. Within 1.5 eV of the Fermi level it is lowest (0.17) at +0.55 eV."]}, "run_times": {"this_property": ["Our DFT code, r²SCAN+rVV10 single point with density of states (16 atoms, 96 k-points, 600-point k-mesh for the density of states): 56 s on 16 vCPUs (AMD EPYC)."]}}